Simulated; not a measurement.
{"material": "P6/mmm VB₂(10-11) on R-3c Cr₂O₃(10-11)", "family": "metals on semiconductors and insulators", "design": {"substrate": "Cr2O3", "film": "VB2", "fit": 1}, "method": "One abrupt interface between two stoichiometric slabs in vacuum, at 0 K, with the film strained to the substrate. Indices are on the axes of each space group's standard setting. Each crystal was relaxed beforehand in r²SCAN+rVV10 in VASP. The learned potential PET-MAD ranked its faces and endings, and with D3 chose the arrangement, and but for magnetic metals and some other magnets set the film's thinning and inner displacements and each slab's far face, which DFT holds as they are. r²SCAN+rVV10 in our DFT code (PAW, 480 eV, dipole correction) relaxed up to 6 Å on each side of the interface, and the same atoms of each slab alone, for up to three pairs of endings. The values are those of the pair with the highest work of separation less the cost of its two cuts, which is the potential's less what the bare slabs gain in DFT. Band edges are those of the unstrained bulk crystals in HSE06, plus any spin–orbit shift from r²SCAN in VASP, lined up by the atoms' potentials in each slab's middle, and followed to the interface along any field there.", "check_against_measurements": {"summary": "The barriers were compared with published measurements on 249 pairs, whatever face was measured and with a pair's two barriers related by its measured gap, and were 0.45 eV off for electrons and 0.53 for holes (root mean square), with the largest misses on wide gaps. Their differences between two substrates under one metal beat predicting none, though for electrons only narrowly without the gaps of over 5 eV, but those between two metals on one substrate didn't: they were 0.44 eV off against 0.38, though 70% of those measured at 0.2 eV or more had the right sign. The works were compared with those of 62 pairs, mostly from liquid drops on ceramics or glass and then raised by 28% (the median by which the solid metals' calculated surface energies exceed their liquids' measured surface tensions), and were 0.76 J/m² too high on average, most of all on nitrides, SiC and diamond, and their differences were worse than predicting none (1.04 against 0.54 J/m²). The dipole is unchecked. Where two metals' barriers were calculated to differ by 0.65 eV or more, the measured difference was typically a third of that, so a ranking of metals is the calculation's, and may not hold in real contacts. The 25 electron barriers that were calculated at 0.6 eV or less, with 1.5 eV or more for holes, were 0.5 eV too low on average. About a fifth of the library was added after this comparison: most of its magnets, ordered alloys and semimetals, every crystal of over 24 atoms, and those with Pr, Nd or a noble gas. Eleven electron barriers with those metals, seven of them Cr's, were then 0.77 eV off, or 0.43 without Cr on BN, which was 2.2 eV too low. Three more were stopped unfinished.", "properties": {"electron barrier": {"bar": "missed, with an error in a change of substrate of 0.63 eV, against a bar of 0.40 and 1.31 for predicting no change", "least_change_taken_as_resolved": "0.65 eV"}, "hole barrier": {"bar": "missed, with an error in a change of substrate of 0.80 eV, against a bar of 0.40 and 1.71 for predicting no change", "least_change_taken_as_resolved": "0.8 eV"}}, "failed": {"a barrier's change between two metals on one substrate": "an error of 0.44 eV, against a bar of 0.40 and 0.38 for predicting no change", "work of separation": "an error in a change of 1.04 J/m², against a bar of 0.45 and 0.54 for predicting no change"}}, "known_limit": "Against measurements of liquid metals on crystals with a gap, this method's works of separation did worse than predicting no change. They are those of ideal, clean faces, and can be many times the measured ones, above all on diamond, SiC and nitrides. Our DFT code often warns that a k-mesh, which is shifted off Γ, lacks the crystal's symmetry. For 107 bulk crystals with that warning, the HSE06 gaps were within 0.1 eV of VASP's. Its effect on the slabs is untested.", "warnings": ["HSE06 can miss a magnet's gap by over 1 eV. It makes those of iron(III)'s and chromium(III)'s oxides too wide, and those of manganese(II)'s compounds too narrow.", "Nothing tests how far the two crystals would react in time, or whether this interface could be grown. Other faces, endings or oxygen contents can give very different values."], "caution": "Some of these results are doubtful; see the notes after them.", "substrate": {"formula": "Cr2O3", "space_group": "R-3c", "lattice_lengths_A": [4.943, 4.943, 13.626], "face": "(10-11)", "cells_in_the_ending": 1, "outer_planes_before_relaxing": "O, Cr at 0.4 Å, O at 0.8 Å, Cr at 1.2 Å", "on_the_relaxed_bare_face": "each element's outermost atom lies at a depth of 0.0 Å for O and 0.6 Å for Cr", "space_group_note": "The group is that without the spins. The cell was relaxed in a magnetic order of lower symmetry.", "hse06_gap_eV": 4.54, "r2scan_rvv10_gap_without_spin_orbit_coupling_eV": 2.59, "spin_orbit_coupling_included": false, "bare_ionisation_energy_eV": 7.27, "bare_electron_affinity_eV": 2.72}, "film": {"formula": "VB2", "space_group": "P6/mmm", "lattice_lengths_A": [2.986, 2.986, 3.008], "face": "(10-11)", "cells_in_the_ending": 1, "outer_planes_before_relaxing": "B, V at 0.3 Å, B at 0.7 Å, B at 2.0 Å", "on_the_relaxed_bare_face": "each element's outermost atom lies at a depth of 0.0 Å for B and 0.4 Å for V", "note": "The lattice lengths are the unstrained crystal's, and the bare levels the strained film's.", "bare_work_function_eV": 4.73}, "fit": "6 cells of VB₂(10-11) on 3 of Cr₂O₃(10-11), with [1-210] along [2-31-1], in 70.6 Å² and 243 atoms; the film is strained by +4.6% and −5.0% in the plane and +0.3% along its normal", "values": {"electron_barrier_eV": 2.04, "hole_barrier_eV": 2.5, "work_of_separation_J_per_m2": 2.25, "shortest_distance_across_A": 1.43, "interface_dipole_eV": -0.03}, "standard_errors": {}, "definitions": {"electron_barrier_eV": "The substrate's conduction edge less the Fermi level.", "hole_barrier_eV": "The Fermi level less the substrate's valence edge.", "work_of_separation_J_per_m2": "The energy to part the interface into two relaxed slabs, with the film still strained.", "shortest_distance_across_A": "The shortest distance between an atom of the substrate and one of the film.", "interface_dipole_eV": "How far joining raises the film's levels against the substrate's, from where a common vacuum level puts them."}, "search": ["the learned potential PET-MAD, with D3's dispersion, relaxed 32 placings, and has a work of separation of 2.02 J/m² for this one", "Cr₂O₃ ends, before relaxing and in one cell of its face, in O, Cr at 0.4 Å, O at 0.8 Å, Cr at 1.2 Å", "VB₂ ends, before relaxing and in one cell of its face, in B, V at 0.3 Å, B at 0.7 Å, B at 2.0 Å", "the potential has no spin, and was given Ga in place of Cr"], "other_endings": [], "bonding": "shortest distance across 1.43 Å (B–O, the film's atom first); contacts within 1.17 times their covalent radii and 0.7 Å of both atoms' shortest: B–O 2.8 per nm² at 1.43 Å, V–O 2.8 per nm² at 1.95–2.32 Å, B–Cr 5.7 per nm² at 2.17–2.54 Å, V–Cr 5.7 per nm² at 2.61–3.37 Å", "magnetism": ["bulk Cr₂O₃ is antiferromagnetic, with 2.8 µB on Cr, which came lowest from 10 collinear starts in VASP's r²SCAN before it was relaxed, by 23 meV for each magnetic atom; longer and non-collinear orders weren't tried, and the real crystal's may differ", "in our DFT code's spheres, which differ from VASP's, its magnetic atoms nearest the interface have 2.1 to 2.3 µB on Cr, against 2.1 µB on Cr at the bare face; inside the slab they have 2.3 to 2.4 µB on Cr", "Cr₂O₃'s cells are counted as magnetic ones, and its slab's moments needn't cancel", "with spins started as in the bulk, the joined cell has −0.8 µB, and its parts 0.0"], "moments_of_the_structures_atoms_bohr_magnetons": [-0.01, -2.03, -0.01, 2.0, -0.01, 0.02, -2.31, -0.01, 2.21, 0.01, -0.0, -2.28, 0.01, 2.37, -0.0, 0.01, -2.3, 0.0, 2.34, -0.0, 0.0, -2.34, -0.0, 2.34, -0.0, 0.0, -2.34, 0.0, 2.34, -0.0, -0.0, -2.32, 0.0, 2.34, -0.0, 0.0, -2.34, 0.01, 2.25, -0.0, 0.0, -2.29, 0.03, 2.27, 0.01, -0.01, -2.03, -0.01, 2.0, -0.01, 0.02, -2.31, -0.01, 2.21, 0.01, -0.0, -2.28, 0.01, 2.37, -0.0, 0.01, -2.3, 0.0, 2.34, -0.0, 0.0, -2.34, -0.0, 2.34, -0.0, 0.0, -2.34, 0.0, 2.35, 0.0, -0.0, -2.34, -0.0, 2.32, 0.0, -0.0, -2.34, 0.0, 2.36, -0.01, 0.0, -2.28, 0.02, 2.1, 0.01, -0.01, -2.03, -0.01, 2.0, -0.01, 0.02, -2.31, -0.01, 2.21, 0.01, -0.0, -2.28, 0.01, 2.37, -0.0, 0.01, -2.3, 0.0, 2.34, -0.0, 0.0, -2.34, -0.0, 2.34, -0.0, -0.0, -2.34, 0.0, 2.34, -0.0, 0.0, -2.34, -0.0, 2.33, -0.01, -0.0, -2.33, 0.0, 2.29, 0.01, 0.01, -2.23, 0.01, 2.29, 0.01, -0.0, 0.02, -0.0, 0.0, -0.02, -0.0, -0.0, 0.02, -0.0, 0.0, -0.03, 0.0, 0.0, -0.04, 0.0, -0.01, 0.18, -0.02, -0.0, 0.02, -0.0, -0.0, -0.01, -0.0, -0.0, 0.02, 0.0, -0.0, -0.01, 0.0, 0.0, 0.01, 0.0, 0.0, -0.16, -0.0, -0.0, 0.01, -0.0, -0.0, 0.01, -0.0, 0.0, 0.03, -0.0, 0.0, -0.03, 0.0, 0.0, -0.03, 0.0, 0.0, -0.04, -0.0, -0.0, 0.02, -0.0, 0.0, -0.01, -0.0, 0.0, 0.01, 0.0, 0.0, -0.05, 0.0, 0.0, -0.06, 0.0, 0.01, -0.06, 0.01, -0.0, 0.03, -0.0, 0.0, -0.01, -0.0, 0.0, 0.04, 0.0, -0.0, -0.02, 0.0, 0.01, 0.05, 0.0, 0.01, -0.26, -0.0, -0.0, 0.04, -0.0, -0.0, -0.01, -0.0, -0.0, 0.02, 0.0, 0.0, -0.03, 0.0, 0.0, 0.01, 0.01, -0.0, -0.19, 0.0], "structure": {"cell_A": [[-7.415, -4.761, 0.0], [7.415, -4.761, 0.0], [0.0, 0.0, 43.2]], "symbols": "O Cr O Cr O O Cr O Cr O O Cr O Cr O O Cr O Cr O O Cr O Cr O O Cr O Cr O O Cr O Cr O O Cr O Cr O O Cr O Cr O O Cr O Cr O O Cr O Cr O O Cr O Cr O O Cr O Cr O O Cr O Cr O O Cr O Cr O O Cr O Cr O O Cr O Cr O O Cr O Cr O O Cr O Cr O O Cr O Cr O O Cr O Cr O O Cr O Cr O O Cr O Cr O O Cr O Cr O O Cr O Cr O O Cr O Cr O O Cr O Cr O B V B B V B B V B B V B B V B B V B B V B B V B B V B B V B B V B B V B B V B B V B B V B B V B B V B B V B B V B B V B B V B B V B B V B B V B B V B B V B B V B B V B B V B B V B B V B B V B B V B B V B B V B B V B", "substrate_atoms": 135, "positions_from_the_learned_potential_A": [[1.05, -4.73, 6.57], [0.07, -0.6, 7.33], [3.76, -6.74, 7.44], [0.31, -3.59, 7.77], [-1.51, -3.84, 8.07], [-0.78, -1.36, 8.89], [-2.44, -2.23, 9.0], [1.07, -3.6, 9.55], [-0.02, -0.2, 10.14], [4.21, -5.69, 10.32], [-1.71, -3.21, 10.79], [-0.01, -3.95, 11.15], [6.43, -5.34, 11.69], [-2.47, -1.86, 12.01], [0.76, -2.73, 12.4], [4.18, -4.97, 12.87], [0.0, -1.08, 13.26], [-1.52, -2.34, 13.66], [0.0, -3.6, 14.06], [1.71, -4.47, 14.45], [0.76, -1.94, 14.92], [-2.47, -2.82, 15.31], [-0.95, -4.08, 15.7], [0.0, -0.58, 16.1], [-1.71, -1.45, 16.49], [1.71, -3.68, 16.96], [0.0, -4.55, 17.35], [3.42, -5.82, 17.74], [-2.47, -2.32, 18.14], [-0.76, -3.19, 18.53], [5.7, -5.42, 19.0], [0.0, -1.43, 19.34], [-3.46, -2.76, 19.78], [-0.03, -4.11, 20.17], [3.24, -4.91, 20.62], [-0.78, -2.39, 21.04], [-2.49, -3.15, 21.36], [0.99, -4.45, 21.77], [0.0, -1.12, 22.24], [4.16, -6.67, 22.71], [-1.69, -4.23, 23.19], [4.98, -4.88, 23.34], [-1.06, -1.36, 23.74], [-2.24, -2.79, 24.27], [0.71, -3.48, 24.56], [6.0, -4.73, 6.57], [-2.4, -5.36, 7.33], [1.29, -1.98, 7.44], [5.26, -3.59, 7.77], [3.43, -3.84, 8.07], [-3.26, -6.12, 8.89], [2.51, -2.23, 9.0], [-1.4, -8.36, 9.55], [-2.49, -4.96, 10.14], [-5.68, -5.69, 10.32], [3.23, -3.21, 10.79], [4.94, -3.95, 11.15], [-3.45, -5.34, 11.69], [2.47, -1.86, 12.01], [-1.71, -7.49, 12.4], [-5.7, -4.97, 12.87], [-2.47, -5.84, 13.26], [3.42, -2.34, 13.66], [4.94, -3.6, 14.06], [6.65, -4.47, 14.45], [-1.71, -6.7, 14.92], [2.47, -2.82, 15.31], [3.99, -4.08, 15.7], [-2.47, -5.34, 16.1], [-4.18, -6.21, 16.49], [-0.76, -8.44, 16.96], [4.94, -4.55, 17.35], [0.95, -1.06, 17.74], [2.47, -2.32, 18.14], [4.18, -3.19, 18.53], [-4.18, -5.42, 19.0], [-2.46, -6.16, 19.38], [1.5, -2.75, 19.77], [4.93, -4.09, 20.16], [-6.68, -4.9, 20.62], [-3.24, -7.11, 21.09], [2.46, -3.12, 21.36], [5.91, -4.42, 21.79], [-2.5, -5.89, 22.38], [1.72, -1.83, 22.63], [3.28, -4.11, 23.16], [-4.88, -4.8, 23.39], [-3.68, -6.16, 24.07], [2.41, -2.8, 24.24], [5.28, -4.24, 25.19], [-3.89, -4.73, 6.57], [2.54, -5.36, 7.33], [-1.18, -6.74, 7.44], [-4.63, -3.59, 7.77], [0.96, -8.6, 8.07], [1.69, -6.12, 8.89], [0.04, -6.99, 9.0], [-3.87, -3.6, 9.55], [2.45, -4.96, 10.14], [-0.74, -5.69, 10.32], [0.76, -7.97, 10.79], [-4.95, -3.95, 11.15], [1.49, -5.34, 11.69], [0.0, -6.62, 12.01], [-4.18, -2.73, 12.4], [-0.76, -4.97, 12.87], [2.47, -5.84, 13.26], [0.95, -7.1, 13.66], [-4.94, -3.6, 14.06], [-3.23, -4.47, 14.45], [3.23, -6.7, 14.92], [0.0, -7.58, 15.31], [-5.89, -4.08, 15.7], [2.47, -5.34, 16.1], [0.76, -6.21, 16.49], [-3.23, -3.68, 16.96], [-4.94, -4.55, 17.35], [-1.52, -5.82, 17.74], [0.0, -7.08, 18.14], [1.71, -7.95, 18.53], [0.76, -5.42, 19.0], [2.47, -6.19, 19.35], [-0.98, -7.5, 19.79], [-4.98, -4.11, 20.18], [-1.71, -4.91, 20.65], [1.69, -7.14, 21.05], [-0.04, -7.87, 21.41], [-3.94, -4.48, 21.81], [2.47, -5.87, 22.25], [-0.84, -6.72, 22.81], [0.81, -8.85, 23.15], [0.12, -4.78, 23.4], [1.45, -6.1, 23.8], [0.27, -7.48, 24.31], [-4.15, -3.58, 24.67], [-2.08, -1.81, 36.63], [-0.65, -3.71, 36.2], [-2.95, -3.12, 36.18], [-2.28, -3.96, 34.7], [-2.11, -1.81, 34.32], [-0.71, -3.62, 34.03], [3.71, -6.89, 32.73], [-2.32, -3.94, 32.4], [-2.15, -1.79, 32.06], [-1.43, -2.68, 30.76], [3.67, -6.87, 30.47], [-2.34, -3.93, 30.12], [4.55, -5.6, 28.83], [-1.48, -2.67, 28.5], [3.63, -6.86, 28.22], [-3.11, -2.98, 26.92], [4.49, -5.55, 26.67], [-1.59, -2.65, 26.24], [1.63, -4.19, 36.63], [3.06, -6.09, 36.2], [0.76, -5.5, 36.18], [1.43, -6.34, 34.7], [1.6, -4.19, 34.32], [3.0, -6.01, 34.03], [-0.0, -4.51, 32.73], [1.39, -6.32, 32.4], [1.56, -4.17, 32.06], [2.27, -5.06, 30.76], [-0.03, -4.49, 30.45], [1.35, -6.3, 30.12], [0.84, -3.23, 28.8], [2.24, -5.04, 28.53], [-0.05, -4.49, 28.13], [0.63, -5.37, 26.73], [0.79, -3.2, 26.53], [2.25, -5.11, 26.28], [-4.55, -3.39, 36.63], [-3.12, -5.3, 36.2], [-5.42, -4.71, 36.18], [-4.75, -5.55, 34.7], [-4.58, -3.4, 34.32], [-3.18, -5.21, 34.03], [1.23, -8.48, 32.73], [-4.79, -5.53, 32.4], [-4.62, -3.38, 32.06], [-3.91, -4.27, 30.76], [1.19, -8.46, 30.45], [-4.82, -5.52, 30.11], [2.06, -7.2, 28.85], [-3.95, -4.25, 28.54], [1.18, -8.45, 28.15], [-5.58, -4.55, 26.73], [2.1, -7.14, 26.68], [-4.04, -4.11, 26.03], [-0.84, -5.77, 36.63], [0.59, -7.68, 36.2], [-1.71, -7.09, 36.18], [-1.04, -7.93, 34.7], [-0.88, -5.78, 34.32], [0.52, -7.59, 34.03], [-2.47, -6.1, 32.73], [-1.08, -7.91, 32.4], [-0.91, -5.76, 32.06], [-0.2, -6.65, 30.76], [-2.51, -6.09, 30.45], [-1.11, -7.89, 30.1], [-1.63, -4.82, 28.82], [-0.23, -6.65, 28.49], [-2.56, -6.05, 28.14], [-1.89, -6.9, 26.78], [-1.66, -4.76, 26.67], [-0.35, -6.6, 26.17], [-7.02, -4.98, 36.63], [1.83, -2.12, 36.2], [-0.48, -1.54, 36.18], [0.19, -2.37, 34.7], [-7.05, -4.99, 34.32], [1.76, -2.04, 34.03], [6.18, -5.31, 32.73], [0.16, -2.35, 32.4], [-7.09, -4.96, 32.06], [1.04, -1.09, 30.76], [6.15, -5.29, 30.45], [0.13, -2.34, 30.11], [-0.4, -8.79, 28.8], [1.01, -1.08, 28.48], [6.12, -5.28, 28.15], [-0.59, -1.41, 26.76], [-0.44, -8.77, 26.61], [0.96, -1.06, 26.2], [-3.32, -7.36, 36.63], [5.53, -4.5, 36.2], [3.23, -3.92, 36.18], [3.9, -4.75, 34.7], [-3.35, -7.37, 34.32], [5.47, -4.42, 34.03], [2.47, -2.93, 32.73], [3.86, -4.73, 32.4], [-3.38, -7.34, 32.06], [4.75, -3.47, 30.76], [2.44, -2.91, 30.44], [3.83, -4.71, 30.12], [-4.12, -6.4, 28.8], [4.7, -3.46, 28.5], [2.4, -2.88, 28.09], [3.06, -3.74, 26.67], [-4.14, -6.31, 26.53], [4.63, -3.39, 26.13]], "relaxed_positions_A": [[1.05, -4.73, 6.57], [0.07, -0.6, 7.33], [3.76, -6.74, 7.44], [0.31, -3.59, 7.77], [-1.51, -3.84, 8.07], [-0.78, -1.36, 8.89], [-2.44, -2.23, 9.0], [1.07, -3.6, 9.55], [-0.02, -0.2, 10.14], [4.21, -5.69, 10.32], [-1.71, -3.21, 10.79], [-0.01, -3.95, 11.15], [6.43, -5.34, 11.69], [-2.47, -1.86, 12.01], [0.76, -2.73, 12.4], [4.18, -4.97, 12.87], [0.0, -1.08, 13.26], [-1.52, -2.34, 13.66], [0.0, -3.6, 14.06], [1.71, -4.47, 14.45], [0.76, -1.94, 14.92], [-2.47, -2.82, 15.31], [-0.95, -4.08, 15.7], [0.0, -0.58, 16.1], [-1.71, -1.45, 16.49], [1.71, -3.68, 16.96], [0.0, -4.55, 17.35], [3.42, -5.82, 17.74], [-2.47, -2.32, 18.14], [-0.76, -3.19, 18.53], [5.7, -5.42, 19.0], [-0.01, -1.54, 19.38], [-3.42, -2.81, 19.79], [-0.02, -4.08, 20.19], [3.22, -4.93, 20.57], [-0.79, -2.43, 21.02], [-2.49, -3.3, 21.45], [0.92, -4.56, 21.83], [-0.03, -1.07, 22.18], [4.15, -6.66, 22.59], [-1.73, -4.18, 23.1], [4.94, -5.06, 23.41], [-1.03, -1.5, 23.71], [-2.42, -2.74, 24.21], [0.73, -3.59, 24.48], [6.0, -4.73, 6.57], [-2.4, -5.36, 7.33], [1.29, -1.98, 7.44], [5.26, -3.59, 7.77], [3.43, -3.84, 8.07], [-3.26, -6.12, 8.89], [2.51, -2.23, 9.0], [-1.4, -8.36, 9.55], [-2.49, -4.96, 10.14], [-5.68, -5.69, 10.32], [3.23, -3.21, 10.79], [4.94, -3.95, 11.15], [-3.45, -5.34, 11.69], [2.47, -1.86, 12.01], [-1.71, -7.49, 12.4], [-5.7, -4.97, 12.87], [-2.47, -5.84, 13.26], [3.42, -2.34, 13.66], [4.94, -3.6, 14.06], [6.65, -4.47, 14.45], [-1.71, -6.7, 14.92], [2.47, -2.82, 15.31], [3.99, -4.08, 15.7], [-2.47, -5.34, 16.1], [-4.18, -6.21, 16.49], [-0.76, -8.44, 16.96], [4.94, -4.55, 17.35], [0.95, -1.06, 17.74], [2.47, -2.32, 18.14], [4.18, -3.19, 18.53], [-4.18, -5.42, 19.0], [-2.48, -6.3, 19.41], [1.51, -2.81, 19.78], [4.92, -4.06, 20.17], [-6.66, -4.93, 20.53], [-3.25, -7.17, 21.06], [2.45, -3.3, 21.43], [5.88, -4.55, 21.78], [-2.53, -5.82, 22.32], [1.7, -1.91, 22.6], [3.21, -4.13, 23.09], [-4.97, -5.03, 23.43], [-3.57, -6.25, 24.04], [2.38, -2.8, 24.21], [5.58, -3.98, 24.95], [-3.89, -4.73, 6.57], [2.54, -5.36, 7.33], [-1.18, -6.74, 7.44], [-4.63, -3.59, 7.77], [0.96, -8.6, 8.07], [1.69, -6.12, 8.89], [0.04, -6.99, 9.0], [-3.87, -3.6, 9.55], [2.45, -4.96, 10.14], [-0.74, -5.69, 10.32], [0.76, -7.97, 10.79], [-4.95, -3.95, 11.15], [1.49, -5.34, 11.69], [0.0, -6.62, 12.01], [-4.18, -2.73, 12.4], [-0.76, -4.97, 12.87], [2.47, -5.84, 13.26], [0.95, -7.1, 13.66], [-4.94, -3.6, 14.06], [-3.23, -4.47, 14.45], [3.23, -6.7, 14.92], [0.0, -7.58, 15.31], [-5.89, -4.08, 15.7], [2.47, -5.34, 16.1], [0.76, -6.21, 16.49], [-3.23, -3.68, 16.96], [-4.94, -4.55, 17.35], [-1.52, -5.82, 17.74], [0.0, -7.08, 18.14], [1.71, -7.95, 18.53], [0.76, -5.42, 19.0], [2.47, -6.3, 19.39], [-0.96, -7.55, 19.78], [-4.95, -4.06, 20.17], [-1.73, -4.96, 20.62], [1.69, -7.17, 21.03], [-0.02, -8.05, 21.41], [-4.02, -4.57, 21.83], [2.43, -5.81, 22.23], [-0.82, -6.7, 22.64], [0.76, -8.95, 23.01], [0.01, -5.03, 23.52], [1.48, -6.31, 23.81], [0.1, -7.53, 24.14], [-4.13, -3.66, 24.47], [-1.89, -1.68, 36.47], [-0.46, -3.58, 36.04], [-2.76, -3.0, 36.02], [-2.09, -3.83, 34.54], [-1.92, -1.69, 34.16], [-0.52, -3.5, 33.87], [3.89, -6.77, 32.57], [-2.13, -3.81, 32.24], [-1.96, -1.66, 31.91], [-1.25, -2.55, 30.61], [3.86, -6.74, 30.29], [-2.16, -3.8, 29.95], [4.72, -5.48, 28.63], [-1.31, -2.54, 28.33], [3.8, -6.74, 27.98], [-2.92, -2.84, 26.63], [4.7, -5.42, 26.42], [-1.34, -2.53, 26.11], [1.81, -4.06, 36.47], [3.25, -5.96, 36.04], [0.95, -5.38, 36.02], [1.61, -6.21, 34.54], [1.78, -4.07, 34.16], [3.18, -5.88, 33.87], [0.19, -4.39, 32.57], [1.58, -6.19, 32.24], [1.75, -4.04, 31.91], [2.46, -4.94, 30.61], [0.15, -4.36, 30.29], [1.54, -6.18, 29.95], [1.03, -3.11, 28.63], [2.44, -4.92, 28.34], [0.1, -4.36, 27.97], [0.82, -5.25, 26.62], [0.91, -3.1, 26.36], [2.42, -4.97, 26.09], [-4.36, -3.27, 36.47], [-2.93, -5.17, 36.04], [-5.23, -4.58, 36.02], [-4.56, -5.42, 34.54], [-4.39, -3.27, 34.16], [-3.0, -5.09, 33.87], [1.42, -8.35, 32.57], [-4.6, -5.4, 32.24], [-4.43, -3.25, 31.91], [-3.72, -4.14, 30.61], [1.37, -8.33, 30.29], [-4.63, -5.39, 29.94], [2.25, -7.08, 28.66], [-3.77, -4.13, 28.35], [1.35, -8.32, 27.97], [-5.41, -4.44, 26.59], [2.18, -7.01, 26.44], [-3.89, -4.03, 25.83], [-0.66, -5.65, 36.47], [0.78, -7.55, 36.04], [-1.52, -6.96, 36.02], [-0.86, -7.8, 34.54], [-0.69, -5.65, 34.16], [0.71, -7.47, 33.87], [-2.28, -5.97, 32.57], [-0.89, -7.78, 32.24], [-0.73, -5.63, 31.91], [-0.01, -6.52, 30.61], [-2.33, -5.95, 30.3], [-0.93, -7.76, 29.94], [-1.46, -4.7, 28.65], [-0.04, -6.53, 28.31], [-2.4, -5.92, 27.97], [-1.71, -6.77, 26.66], [-1.51, -4.61, 26.49], [-0.2, -6.42, 25.98], [-6.84, -4.86, 36.47], [2.01, -2.0, 36.04], [-0.29, -1.41, 36.02], [0.38, -2.25, 34.54], [-6.87, -4.86, 34.16], [1.95, -1.91, 33.87], [6.37, -5.18, 32.57], [0.34, -2.23, 32.24], [-6.9, -4.84, 31.91], [1.23, -0.97, 30.61], [6.33, -5.17, 30.28], [0.32, -2.21, 29.94], [-0.22, -8.67, 28.66], [1.22, -0.97, 28.28], [6.3, -5.16, 27.97], [-0.4, -1.26, 26.57], [-0.29, -8.61, 26.49], [1.16, -0.95, 25.95], [-3.13, -7.24, 36.47], [5.72, -4.38, 36.04], [3.42, -3.79, 36.02], [4.09, -4.63, 34.54], [-3.16, -7.24, 34.16], [5.66, -4.29, 33.87], [2.66, -2.8, 32.57], [4.05, -4.61, 32.24], [-3.2, -7.22, 31.91], [4.93, -3.35, 30.61], [2.61, -2.78, 30.28], [4.02, -4.59, 29.94], [-3.95, -6.28, 28.63], [4.86, -3.32, 28.34], [2.58, -2.76, 27.9], [3.25, -3.61, 26.46], [-3.94, -6.2, 26.33], [4.85, -3.24, 25.94]], "largest_force_eV_per_A": 0.074}, "notes_on_the_results": {"warnings": ["The slab of Cr₂O₃ carries a field, by which its levels are put 0.13 eV higher at the interface than in its middle. The values are less sure for that.", "Alone, the slab of Cr₂O₃ has states deep in its gap, as a face that isn't fully reconstructed does. Its bare levels, the dipole and the work may therefore be far from a real surface's, and so may the line-up where the crystals hardly bond."]}, "run_times": ["structure search with the learned potential PET-MAD and D3 (243 atoms): 588 s on 16 vCPUs (AMD EPYC).", "r²SCAN+rVV10 potentials and edges of a bulk crystal in our DFT code (10 atoms): 21 s on 16 vCPUs (AMD EPYC).", "HSE06 band edges of a bulk crystal in our DFT code (10 atoms): 43 s on 16 vCPUs (Intel Xeon).", "r²SCAN+rVV10 relaxation of a slab in our DFT code, 5 runs (108 to 243 atoms): 67 to 4,178 s each on 16 vCPUs (AMD EPYC, Intel Xeon).", "r²SCAN+rVV10 single point of a slab in our DFT code, 2 runs (135 to 243 atoms): 222 to 1,019 s each on 60 vCPUs (Intel Xeon).", "r²SCAN+rVV10 single point of a slab in our DFT code (108 atoms): 50 s on 16 vCPUs (Intel Xeon)."]}